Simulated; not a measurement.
{"material": "P4mm BaTiO₃(110) on Pm-3m Ca₃PN(110)", "family": "junctions of semiconductors and insulators", "design": {"substrate": "Ca3PN", "film": "BaTiO3", "fit": 1}, "method": "One abrupt interface between two stoichiometric slabs in vacuum, at 0 K, with the film strained to the substrate. Indices are on the axes of each space group's standard setting. Each crystal was relaxed beforehand in r²SCAN+rVV10 in VASP. The learned potential PET-MAD ranked its faces and endings, and with D3 chose the arrangement, and but for magnetic metals and some other magnets set the film's thinning and inner displacements and each slab's far face, which DFT holds as they are. r²SCAN+rVV10 in our DFT code (PAW, 480 eV, dipole correction) relaxed up to 6 Å on each side of the interface, and the same atoms of each slab alone, for up to three pairs of endings. The values are those of the pair with the highest work of separation less the cost of its two cuts, which is the potential's less what the bare slabs gain in DFT. Band edges are those of the unstrained bulk crystals in HSE06, plus any spin–orbit shift from r²SCAN in VASP, lined up by the atoms' potentials in each slab's middle, and followed to the interface along any field there.", "check_against_measurements": {"summary": "The valence offsets were compared with published measurements on 103 pairs, whatever face was measured, and the conduction offsets on 40, many of them derived from measured gaps. They were 0.91 and 0.93 eV off (root mean square). Half of the valence offsets were within 0.38 eV, but 19 missed by over 1 eV, and the worst by 3.9 eV. Sorted afterwards, those with a face that is said to be made neutral by a partly filled plane, or with a warning of a field, did no better than predicting no change, and those with a gap of over 6 eV were about 1.2 eV off. The work and the dipole are unchecked. About a fifth of the library was added after this comparison: most of its magnets, ordered alloys and semimetals, every crystal of over 24 atoms, and those with Pr, Nd or a noble gas.", "properties": {"valence offset": {"bar": "missed, with a mean error in a change of 0.92 eV, against a bar of 0.35 and 1.76 for predicting no change", "least_change_taken_as_resolved": "0.95 eV"}, "conduction offset": {"bar": "missed, with a mean error in a change of 0.70 eV, against a bar of 0.35 and 1.42 for predicting no change", "least_change_taken_as_resolved": "0.95 eV"}}}, "warnings": ["Nothing tests how far the two crystals would react in time, or whether this interface could be grown. Other faces, endings or oxygen contents can give very different values."], "caution": "Some of these results are doubtful; see the notes after them.", "substrate": {"formula": "Ca3PN", "space_group": "Pm-3m", "lattice_lengths_A": [4.697, 4.697, 4.697], "face": "(110)", "cells_in_the_ending": 1, "outer_planes_before_relaxing": "Ca, CaPN at 1.7 Å (the cut goes through a plane of Ca₂, and leaves it partly filled, with Ca)", "on_the_relaxed_bare_face": "each element's outermost atom lies at a depth of 0.0 Å for Ca, 1.0 Å for N and 1.3 Å for P", "hse06_gap_eV": 1.62, "r2scan_rvv10_gap_without_spin_orbit_coupling_eV": 1.11, "spin_orbit_coupling_included": false, "bare_ionisation_energy_eV": 2.2, "bare_electron_affinity_eV": 0.58}, "film": {"formula": "BaTiO3", "space_group": "P4mm", "lattice_lengths_A": [3.976, 3.976, 4.038], "face": "(110)", "cells_in_the_ending": 1, "outer_planes_before_relaxing": "O, BaTiO at 1.4 Å, O₂ at 2.8 Å (the cut goes through a plane of O₂, and leaves it partly filled, with O)", "on_the_relaxed_bare_face": "each element's outermost atom lies at a depth of 0.0 Å for O, 1.0 Å for Ba and 1.2 Å for Ti", "note": "The lattice lengths are the unstrained crystal's, and the bare levels the strained film's.", "hse06_gap_eV": 3.28, "r2scan_rvv10_gap_without_spin_orbit_coupling_eV": 2.21, "spin_orbit_coupling_included": true, "bare_ionisation_energy_eV": 6.87, "bare_electron_affinity_eV": 3.59}, "fit": "4 cells of BaTiO₃(110) on 3 of Ca₃PN(110), with [001] along [1-11], in 93.6 Å² and 245 atoms; the film is strained by +2.3% and +0.8% in the plane and +0.3% along its normal", "values": {"valence_offset_eV": -3.39, "conduction_offset_eV": -1.72, "work_of_separation_J_per_m2": 0.87, "shortest_distance_across_A": 2.2, "interface_dipole_eV": 1.29, "alignment": "a broken gap (type III), with the lower conduction edge in BaTiO₃ and the higher valence edge in Ca₃PN"}, "standard_errors": {"valence_offset_eV": 0.2, "conduction_offset_eV": 0.2, "interface_dipole_eV": 0.2}, "definitions": {"valence_offset_eV": "The film's valence edge less the substrate's.", "conduction_offset_eV": "The film's conduction edge less the substrate's.", "work_of_separation_J_per_m2": "The energy to part the interface into two relaxed slabs, with the film still strained.", "shortest_distance_across_A": "The shortest distance between an atom of the substrate and one of the film.", "interface_dipole_eV": "How far joining raises the film's levels against the substrate's, from where a common vacuum level puts them.", "standard_errors": "Rough allowances for tied endings, a field in a slab, charge in r²SCAN's bands or a semimetal's gap on the k-mesh. They aren't statistical, and leave out the method's own error."}, "search": ["the learned potential PET-MAD, with D3's dispersion, relaxed 32 placings, and has a work of separation of 1.07 J/m² for this one", "Ca₃PN ends, before relaxing and in one cell of its face, in Ca, CaPN at 1.7 Å (the cut goes through a plane of Ca₂, and leaves it partly filled, with Ca)", "BaTiO₃ ends, before relaxing and in one cell of its face, in O, BaTiO at 1.4 Å, O₂ at 2.8 Å (the cut goes through a plane of O₂, and leaves it partly filled, with O)"], "other_endings": [], "bonding": "shortest distance across 2.20 Å (O–Ca, the film's atom first); contacts within 1.17 times their covalent radii and 0.7 Å of both atoms' shortest: O–Ca 5.3 per nm² at 2.20–2.40 Å, Ba–Ca 1.1 per nm² at 4.41 Å", "structure": {"cell_A": [[4.697, 6.643, 0.0], [-9.395, 6.643, 0.0], [0.0, 0.0, 57.6]], "symbols": "Ca Ca P N Ca Ca Ca P N Ca Ca Ca P N Ca Ca Ca P N Ca Ca Ca P N Ca Ca Ca P N Ca Ca Ca P N Ca Ca Ca P N Ca Ca Ca P N Ca Ca Ca P N Ca Ca Ca P N Ca Ca Ca P N Ca Ca Ca P N Ca Ca Ca P N Ca Ca Ca P N Ca Ca Ca P N Ca Ca Ca P N Ca Ca Ca P N Ca Ca Ca P N Ca Ca Ca P N Ca Ca Ca P N Ca O Ba Ti O O O Ba Ti O O O Ba Ti O O O Ba Ti O O O Ba Ti O O O Ba Ti O O O Ba Ti O O O Ba Ti O O O Ba Ti O O O Ba Ti O O O Ba Ti O O O Ba Ti O O O Ba Ti O O O Ba Ti O O O Ba Ti O O O Ba Ti O O O Ba Ti O O O Ba Ti O O O Ba Ti O O O Ba Ti O O O Ba Ti O O O Ba Ti O O O Ba Ti O O O Ba Ti O O O Ba Ti O O O Ba Ti O O O Ba Ti O O O Ba Ti O O", "substrate_atoms": 105, "positions_from_the_learned_potential_A": [[-7.05, 5.43, 7.17], [-4.7, 9.73, 8.2], [-4.7, 6.52, 8.51], [-2.35, 10.11, 8.23], [-2.35, 8.06, 9.69], [-2.35, 11.34, 10.19], [-4.7, 6.69, 11.59], [-4.7, 9.92, 11.66], [-2.35, 6.62, 11.58], [-7.05, 4.98, 13.24], [-2.35, 8.3, 13.24], [-4.7, 9.96, 14.9], [-4.7, 6.64, 14.9], [-2.35, 9.96, 14.9], [-2.35, 8.3, 16.56], [-7.05, 4.98, 16.56], [-4.7, 6.64, 18.22], [-4.7, 9.96, 18.22], [-2.35, 6.64, 18.22], [-7.05, 4.98, 19.88], [-2.35, 8.3, 19.88], [-4.7, 9.96, 21.54], [-4.7, 6.64, 21.54], [-2.35, 9.96, 21.54], [-2.35, 8.3, 23.2], [-7.05, 4.98, 23.2], [-4.67, 6.46, 24.96], [-4.79, 9.88, 24.67], [-2.35, 6.64, 24.82], [-2.75, 11.29, 26.28], [-2.34, 8.08, 26.86], [-4.71, 9.66, 28.8], [-4.53, 6.54, 28.03], [-2.33, 10.17, 28.26], [-7.04, 5.68, 29.16], [2.34, 5.43, 7.17], [-0.0, 3.08, 8.2], [-4.7, 13.17, 8.51], [2.34, 3.47, 8.23], [-7.05, 8.06, 9.69], [2.35, 4.7, 10.19], [-0.0, 0.04, 11.59], [-0.01, 3.27, 11.66], [-7.05, 6.62, 11.58], [2.35, 4.98, 13.24], [-7.05, 8.3, 13.24], [0.0, 3.32, 14.9], [0.0, 0.0, 14.9], [2.35, 3.32, 14.9], [-7.05, 8.3, 16.56], [2.35, 4.98, 16.56], [0.0, 0.0, 18.22], [0.0, 3.32, 18.22], [-7.05, 6.64, 18.22], [2.35, 4.98, 19.88], [-7.05, 8.3, 19.88], [0.0, 3.32, 21.54], [0.0, 0.0, 21.54], [2.35, 3.32, 21.54], [-7.05, 8.3, 23.2], [2.35, 4.98, 23.2], [-0.01, 0.2, 24.91], [0.04, 3.27, 24.66], [-7.06, 6.59, 24.9], [2.38, 4.72, 26.28], [-6.73, 8.15, 26.66], [0.03, 2.76, 28.11], [4.51, 6.47, 28.03], [2.29, 3.34, 28.22], [1.99, 5.4, 29.2], [-2.35, 5.43, 7.17], [-0.0, 9.73, 8.2], [-0.01, 6.52, 8.51], [-2.35, 3.47, 8.23], [2.35, 8.06, 9.69], [-2.35, 4.7, 10.19], [-0.0, 6.69, 11.59], [-0.01, 9.92, 11.66], [2.35, 6.62, 11.58], [-2.35, 4.98, 13.24], [-2.35, 1.66, 13.24], [0.0, 9.96, 14.9], [0.0, 6.64, 14.9], [-2.35, 3.32, 14.9], [-2.35, 1.66, 16.56], [-2.35, 4.98, 16.56], [0.0, 6.64, 18.22], [-4.7, 3.32, 18.22], [2.35, 6.64, 18.22], [-2.35, 4.98, 19.88], [-2.35, 1.66, 19.88], [-4.7, 3.32, 21.54], [0.0, 6.64, 21.54], [-2.35, 3.32, 21.54], [-2.35, 1.66, 23.2], [-2.35, 4.98, 23.2], [0.01, 6.78, 24.77], [-0.02, 9.97, 24.71], [2.36, 6.64, 24.81], [-2.05, 4.77, 26.3], [2.21, 8.07, 26.78], [-4.64, 3.48, 28.03], [-0.01, 6.52, 27.64], [-2.24, 3.4, 28.1], [-1.92, 5.32, 29.47], [-6.45, 5.66, 50.43], [-4.12, 6.44, 49.41], [-7.48, 6.27, 49.19], [-4.18, 11.57, 49.25], [0.47, 0.78, 47.97], [-6.51, 5.7, 47.77], [-6.47, 8.09, 46.43], [-5.25, 4.65, 46.51], [-1.73, 9.87, 46.5], [-6.5, 5.7, 45.04], [-8.85, 7.36, 45.1], [-4.09, 6.42, 43.66], [-7.58, 6.32, 43.66], [-4.11, 11.54, 43.66], [-8.85, 7.36, 42.22], [-6.5, 5.7, 42.28], [-6.44, 8.08, 40.84], [-5.23, 4.66, 40.84], [-1.76, 9.88, 40.84], [-6.5, 5.7, 39.4], [-8.85, 7.36, 39.46], [-4.09, 6.42, 38.02], [-7.58, 6.32, 38.02], [-4.11, 11.54, 38.02], [-8.84, 7.34, 36.51], [-6.46, 5.66, 36.63], [-6.46, 8.11, 35.28], [-5.35, 4.69, 35.25], [-1.75, 9.88, 35.19], [-6.52, 5.74, 33.97], [0.47, 0.81, 33.71], [-4.13, 6.52, 32.11], [-7.51, 6.32, 32.61], [-4.16, 11.67, 32.48], [-6.48, 5.66, 31.28], [-1.75, 2.33, 50.43], [0.57, 3.12, 49.41], [-2.78, 2.95, 49.19], [0.52, 8.25, 49.25], [-4.23, 4.11, 47.97], [-1.81, 2.38, 47.77], [-1.77, 4.77, 46.43], [-0.55, 1.33, 46.51], [2.96, 6.54, 46.5], [-1.81, 2.38, 45.04], [-4.15, 4.04, 45.1], [0.6, 3.09, 43.66], [-2.89, 3.0, 43.66], [0.59, 8.21, 43.66], [-4.15, 4.04, 42.22], [-1.81, 2.38, 42.28], [-1.75, 4.76, 40.84], [-0.54, 1.34, 40.84], [2.94, 6.55, 40.84], [-1.81, 2.38, 39.4], [-4.15, 4.04, 39.46], [0.6, 3.09, 38.02], [-2.89, 3.0, 38.02], [0.59, 8.21, 38.02], [-4.13, 4.02, 36.5], [-1.79, 2.37, 36.58], [-1.77, 4.84, 35.23], [-0.56, 1.38, 35.21], [2.93, 6.58, 35.11], [-1.79, 2.39, 33.67], [-4.22, 4.07, 33.65], [0.52, 3.23, 32.39], [-3.08, 3.11, 32.61], [0.65, 8.24, 32.06], [-2.25, 4.25, 31.57], [-4.1, 8.98, 50.43], [-1.78, 9.77, 49.41], [-5.13, 9.6, 49.19], [-6.53, 8.25, 49.25], [2.82, 4.11, 47.97], [-4.16, 9.02, 47.77], [-4.12, 11.41, 46.43], [-2.9, 7.97, 46.51], [-4.08, 6.54, 46.5], [-4.15, 9.02, 45.04], [-6.5, 10.68, 45.1], [-1.75, 9.74, 43.66], [-5.23, 9.64, 43.66], [-6.45, 8.21, 43.66], [-6.5, 10.68, 42.22], [-4.15, 9.02, 42.28], [-4.09, 11.4, 40.84], [-2.89, 7.98, 40.84], [-4.11, 6.55, 40.84], [-4.15, 9.02, 39.4], [-6.5, 10.68, 39.46], [-1.75, 9.74, 38.02], [-5.23, 9.64, 38.02], [-6.45, 8.21, 38.02], [2.86, 4.06, 36.46], [-4.17, 9.03, 36.61], [-4.14, 11.39, 35.24], [-2.88, 7.97, 35.13], [-4.07, 6.54, 35.13], [-4.16, 8.99, 33.76], [2.8, 4.11, 33.6], [-2.02, 9.66, 31.82], [-5.35, 9.6, 32.54], [-6.6, 8.21, 32.47], [-4.49, 9.29, 31.03], [0.6, 5.66, 50.43], [2.92, 6.44, 49.41], [-0.43, 6.27, 49.19], [-1.83, 4.93, 49.25], [-1.88, 7.43, 47.97], [0.54, 5.7, 47.77], [0.58, 8.09, 46.43], [1.8, 4.65, 46.51], [0.61, 3.22, 46.5], [0.54, 5.7, 45.04], [-1.81, 7.36, 45.1], [2.95, 6.42, 43.66], [-0.54, 6.32, 43.66], [-1.76, 4.89, 43.66], [-1.81, 7.36, 42.22], [0.54, 5.7, 42.28], [0.6, 8.08, 40.84], [1.81, 4.66, 40.84], [0.59, 3.23, 40.84], [0.54, 5.7, 39.4], [-1.81, 7.36, 39.46], [2.95, 6.42, 38.02], [-0.54, 6.32, 38.02], [-1.76, 4.89, 38.02], [-1.78, 7.34, 36.55], [0.56, 5.68, 36.58], [0.53, 8.08, 35.25], [1.69, 4.74, 35.18], [0.57, 3.25, 35.13], [0.46, 5.71, 33.74], [-1.78, 7.42, 33.78], [3.03, 6.44, 32.44], [-0.32, 6.64, 32.12], [-1.75, 7.01, 31.14], [0.67, 5.52, 31.08]], "relaxed_positions_A": [[-7.05, 5.43, 7.17], [-4.7, 9.73, 8.2], [-4.7, 6.52, 8.51], [-2.35, 10.11, 8.23], [-2.35, 8.06, 9.69], [-2.35, 11.34, 10.19], [-4.7, 6.69, 11.59], [-4.7, 9.92, 11.66], [-2.35, 6.62, 11.58], [-7.05, 4.98, 13.24], [-2.35, 8.3, 13.24], [-4.7, 9.96, 14.9], [-4.7, 6.64, 14.9], [-2.35, 9.96, 14.9], [-2.35, 8.3, 16.56], [-7.05, 4.98, 16.56], [-4.7, 6.64, 18.22], [-4.7, 9.96, 18.22], [-2.35, 6.64, 18.22], [-7.05, 4.98, 19.88], [-2.35, 8.3, 19.88], [-4.7, 9.96, 21.54], [-4.7, 6.64, 21.54], [-2.35, 9.96, 21.54], [-2.35, 8.3, 23.2], [-7.05, 4.98, 23.2], [-4.68, 6.5, 24.95], [-4.76, 9.88, 24.71], [-2.34, 6.63, 24.84], [-2.74, 11.31, 26.32], [-2.33, 8.08, 26.86], [-4.72, 9.61, 28.83], [-4.54, 6.54, 28.04], [-2.35, 10.17, 28.34], [-7.04, 5.7, 29.2], [2.34, 5.43, 7.17], [-0.0, 3.08, 8.2], [-4.7, 13.17, 8.51], [2.34, 3.47, 8.23], [-7.05, 8.06, 9.69], [2.35, 4.7, 10.19], [-0.0, 0.04, 11.59], [-0.01, 3.27, 11.66], [-7.05, 6.62, 11.58], [2.35, 4.98, 13.24], [-7.05, 8.3, 13.24], [0.0, 3.32, 14.9], [0.0, 0.0, 14.9], [2.35, 3.32, 14.9], [-7.05, 8.3, 16.56], [2.35, 4.98, 16.56], [0.0, 0.0, 18.22], [0.0, 3.32, 18.22], [-7.05, 6.64, 18.22], [2.35, 4.98, 19.88], [-7.05, 8.3, 19.88], [0.0, 3.32, 21.54], [0.0, 0.0, 21.54], [2.35, 3.32, 21.54], [-7.05, 8.3, 23.2], [2.35, 4.98, 23.2], [-0.01, 0.22, 24.9], [0.06, 3.29, 24.73], [-7.06, 6.59, 24.91], [2.46, 4.75, 26.32], [-6.78, 8.15, 26.68], [0.04, 2.91, 28.04], [4.57, 6.57, 27.99], [2.33, 3.4, 28.25], [2.03, 5.45, 29.26], [-2.35, 5.43, 7.17], [-0.0, 9.73, 8.2], [-0.01, 6.52, 8.51], [-2.35, 3.47, 8.23], [2.35, 8.06, 9.69], [-2.35, 4.7, 10.19], [-0.0, 6.69, 11.59], [-0.01, 9.92, 11.66], [2.35, 6.62, 11.58], [-2.35, 4.98, 13.24], [-2.35, 1.66, 13.24], [0.0, 9.96, 14.9], [0.0, 6.64, 14.9], [-2.35, 3.32, 14.9], [-2.35, 1.66, 16.56], [-2.35, 4.98, 16.56], [0.0, 6.64, 18.22], [-4.7, 3.32, 18.22], [2.35, 6.64, 18.22], [-2.35, 4.98, 19.88], [-2.35, 1.66, 19.88], [-4.7, 3.32, 21.54], [0.0, 6.64, 21.54], [-2.35, 3.32, 21.54], [-2.35, 1.66, 23.2], [-2.35, 4.98, 23.2], [0.01, 6.72, 24.8], [-0.01, 9.96, 24.79], [2.37, 6.64, 24.84], [-2.12, 4.8, 26.33], [2.21, 8.08, 26.78], [-4.67, 3.5, 28.02], [-0.01, 6.48, 27.69], [-2.27, 3.42, 28.14], [-1.99, 5.34, 29.51], [-6.49, 5.65, 50.48], [-4.17, 6.44, 49.46], [-7.53, 6.27, 49.23], [-4.22, 11.57, 49.3], [0.42, 0.78, 48.01], [-6.56, 5.7, 47.82], [-6.52, 8.09, 46.48], [-5.3, 4.65, 46.55], [-1.78, 9.86, 46.54], [-6.55, 5.69, 45.09], [-8.9, 7.35, 45.14], [-4.14, 6.41, 43.7], [-7.63, 6.31, 43.7], [-4.15, 11.53, 43.7], [-8.9, 7.35, 42.27], [-6.55, 5.69, 42.32], [-6.49, 8.07, 40.88], [-5.28, 4.65, 40.88], [-1.8, 9.87, 40.88], [-6.55, 5.69, 39.45], [-8.9, 7.35, 39.5], [-4.14, 6.41, 38.06], [-7.63, 6.31, 38.06], [-4.15, 11.53, 38.06], [-8.86, 7.32, 36.59], [-6.49, 5.64, 36.7], [-6.5, 8.11, 35.32], [-5.38, 4.67, 35.3], [-1.76, 9.85, 35.26], [-6.54, 5.71, 34.02], [0.47, 0.77, 33.76], [-4.17, 6.5, 32.2], [-7.55, 6.28, 32.66], [-4.18, 11.61, 32.55], [-6.51, 5.64, 31.33], [-1.79, 2.33, 50.48], [0.53, 3.12, 49.46], [-2.83, 2.95, 49.23], [0.47, 8.25, 49.3], [-4.27, 4.1, 48.01], [-1.86, 2.37, 47.82], [-1.82, 4.77, 46.48], [-0.6, 1.33, 46.55], [2.92, 6.54, 46.54], [-1.85, 2.37, 45.09], [-4.2, 4.03, 45.14], [0.56, 3.09, 43.7], [-2.93, 2.99, 43.7], [0.55, 8.21, 43.7], [-4.2, 4.03, 42.27], [-1.85, 2.37, 42.32], [-1.79, 4.75, 40.88], [-0.58, 1.33, 40.88], [2.89, 6.55, 40.88], [-1.85, 2.37, 39.45], [-4.2, 4.03, 39.5], [0.56, 3.09, 38.06], [-2.93, 2.99, 38.06], [0.55, 8.21, 38.06], [-4.15, 4.01, 36.59], [-1.81, 2.34, 36.65], [-1.79, 4.82, 35.3], [-0.58, 1.39, 35.28], [2.89, 6.56, 35.18], [-1.8, 2.39, 33.74], [-4.2, 4.08, 33.74], [0.53, 3.18, 32.42], [-3.09, 3.1, 32.68], [0.61, 8.23, 32.2], [-2.27, 4.24, 31.63], [-4.14, 8.97, 50.48], [-1.82, 9.76, 49.46], [-5.18, 9.59, 49.23], [-6.57, 8.25, 49.3], [2.77, 4.1, 48.01], [-4.21, 9.02, 47.82], [-4.17, 11.41, 46.48], [-2.95, 7.97, 46.55], [-4.13, 6.54, 46.54], [-4.2, 9.02, 45.09], [-6.55, 10.68, 45.14], [-1.79, 9.73, 43.7], [-5.28, 9.64, 43.7], [-6.5, 8.21, 43.7], [-6.55, 10.68, 42.27], [-4.2, 9.02, 42.32], [-4.14, 11.39, 40.88], [-2.93, 7.98, 40.88], [-4.15, 6.55, 40.88], [-4.2, 9.02, 39.45], [-6.55, 10.68, 39.5], [-1.79, 9.73, 38.06], [-5.28, 9.64, 38.06], [-6.5, 8.21, 38.06], [2.84, 4.04, 36.55], [-4.21, 9.03, 36.68], [-4.18, 11.38, 35.29], [-2.9, 7.95, 35.17], [-4.1, 6.54, 35.21], [-4.14, 8.96, 33.81], [2.78, 4.08, 33.67], [-2.04, 9.62, 31.7], [-5.33, 9.6, 32.6], [-6.59, 8.19, 32.55], [-4.51, 9.27, 31.07], [0.55, 5.65, 50.48], [2.88, 6.44, 49.46], [-0.48, 6.27, 49.23], [-1.88, 4.93, 49.3], [-1.93, 7.42, 48.01], [0.49, 5.7, 47.82], [0.53, 8.09, 46.48], [1.75, 4.65, 46.55], [0.57, 3.22, 46.54], [0.5, 5.69, 45.09], [-1.85, 7.35, 45.14], [2.91, 6.41, 43.7], [-0.58, 6.31, 43.7], [-1.8, 4.89, 43.7], [-1.85, 7.35, 42.27], [0.5, 5.69, 42.32], [0.56, 8.07, 40.88], [1.77, 4.65, 40.88], [0.55, 3.23, 40.88], [0.5, 5.69, 39.45], [-1.85, 7.35, 39.5], [2.91, 6.41, 38.06], [-0.58, 6.31, 38.06], [-1.8, 4.89, 38.06], [-1.81, 7.34, 36.63], [0.52, 5.66, 36.65], [0.5, 8.06, 35.31], [1.67, 4.74, 35.23], [0.54, 3.2, 35.2], [0.45, 5.66, 33.83], [-1.8, 7.34, 33.86], [2.99, 6.43, 32.54], [-0.34, 6.6, 32.21], [-1.76, 6.97, 31.21], [0.71, 5.53, 31.17]], "largest_force_eV_per_A": 0.068}, "notes_on_the_results": {"warnings": ["Ca₃PN's bare levels, and so the dipole, are those of its partly filled plane, and may be far from a real surface's. So may the line-up, where the crystals hardly bond.", "The slab of BaTiO₃ carries a field, by which its levels are put 0.12 eV lower at the interface than in its middle. The values are less sure for that.", "In the slab of BaTiO₃, the elements' potentials have shifted from the bulk's by amounts that differ by 0.45 eV, and their mean places its edges.", "BaTiO₃'s bare levels, and so the dipole, are those of its partly filled plane, and may be far from a real surface's. So may the line-up, where the crystals hardly bond.", "In r²SCAN's narrower gaps the two crystals' bands overlap, so charge that passes between them may make the offsets too small.", "The joined cell has rearranged, moving an atom of O in BaTiO₃ by 2.4 Å, and another search could end elsewhere."]}, "run_times": ["structure search with the learned potential PET-MAD and D3 (245 atoms): 531 s on 16 vCPUs (AMD EPYC).", "r²SCAN+rVV10 potentials and edges of a bulk crystal in our DFT code, 2 runs (5 atoms): 4 to 7 s each on 16 vCPUs (AMD EPYC, Intel Xeon).", "HSE06 band edges of a bulk crystal in our DFT code, 2 runs (5 atoms): 7 to 14 s each on 16 vCPUs (AMD EPYC, Intel Xeon).", "r²SCAN+rVV10 relaxation of a slab in our DFT code, 3 runs (105 to 245 atoms): 73 to 1,906 s each on 16 vCPUs (AMD EPYC, Intel Xeon).", "r²SCAN+rVV10 single point of a slab in our DFT code, 3 runs (105 to 245 atoms): 137 to 768 s each on 16 vCPUs (Intel Xeon)."]}